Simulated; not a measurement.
{"series": "On bare monoclinic HfO₂(-111), MCl₃ converts the oxide: one Hf atom leaves with Cl ligands, and the rest of the reagent stays", "what_changes": "the central atom M", "about": "These values are gathered from the members' own records, and the series may have further members that aren't given here. A pair of members is compared in the methods that have both. The methods disagree on it if two put it in opposite orders, each by more than any stated margin, and it's otherwise too close to tell if one is within that margin. Signs are counted likewise. A percentage is null where the mean size is within the margin. Agreement between methods doesn't show that they're right.", "quantities": [{"quantity": "the energy of the conversion, in eV", "methods_and_checks": ["A model of a step in thermal atomic layer etching. Materials and reagents are varied systematically, so this pair needn't be a known or workable etch. Each value is the energy of its equation's right side less the left, so a large positive one is a very unfavourable step. What isn't in square brackets is a gas. Each gas is the one written molecule, though some would condense or form dimers, as those of Al and Ga do strongly. A conversion counts from the free reagent and the bare surface, so it includes the binding of all that stays. The merely adsorbed reagent may lie far lower, so a negative value doesn't show that the oxide is etched. Plane-wave PAW DFT, with no zero-point terms. Learned potentials proposed the structures, r²SCAN+rVV10 converged them, and any other method is a single point on those. RPBE has no dispersion term, so can put a state that dispersion binds, as it does a large adsorbed molecule, far too high. This sort of step hasn't been checked against measurements on surfaces. With two or more ligands on the atom, one search alone can miss a far lower form. "], "members": [{"member": "Al", "note": "[surface] + 2 AlCl₃ → [converted surface, 2 Cl] + HfCl₄.", "r²SCAN+rVV10": -3.17, "HSE06-D3(BJ)": -3.3, "rev-vdW-DF2": -2.78, "RPBE": -1.84, "ωB97M-V": -3.08}, {"member": "B", "note": "[surface] + 2 BCl₃ → [converted surface, 2 Cl] + HfCl₄. In the converted surface, 1 of the surface's own O has changed site. That state's energy includes this, on which the methods can differ much.", "r²SCAN+rVV10": -4.74, "HSE06-D3(BJ)": -4.79, "rev-vdW-DF2": -4.25, "RPBE": -3.22, "ωB97M-V": -4.85}, {"member": "Ga", "note": "[surface] + 2 GaCl₃ → [converted surface, 2 Cl] + HfCl₄.", "r²SCAN+rVV10": -0.94, "HSE06-D3(BJ)": -0.9, "rev-vdW-DF2": -0.53, "RPBE": 0.27, "ωB97M-V": -0.76}], "agreement": {"margin": 0.03, "all methods but RPBE": {"on_each_member's_sign": {"agree": 3, "disagree": 0}, "on_each_pair's_order": {"agree": 3, "disagree": 0}}, "all methods": {"on_each_member's_sign": {"agree": 2, "disagree": 1}, "on_each_pair's_order": {"agree": 3, "disagree": 0}}, "HSE06-D3(BJ) against r²SCAN+rVV10": {"on_each_member's_sign": {"agree": 3, "disagree": 0}, "on_each_pair's_order": {"agree": 3, "disagree": 0}, "mean_difference": -0.0467, "mean_absolute_difference_as_percent_of_the_mean_size": 2.5, "mean_absolute_difference_in_changes_between_members_as_percent_of_their_mean_size": 4.5}, "rev-vdW-DF2 against r²SCAN+rVV10": {"on_each_member's_sign": {"agree": 3, "disagree": 0}, "on_each_pair's_order": {"agree": 3, "disagree": 0}, "mean_difference": 0.43, "mean_absolute_difference_as_percent_of_the_mean_size": 14.6, "mean_absolute_difference_in_changes_between_members_as_percent_of_their_mean_size": 2.6}, "ωB97M-V against r²SCAN+rVV10": {"on_each_member's_sign": {"agree": 3, "disagree": 0}, "on_each_pair's_order": {"agree": 3, "disagree": 0}, "mean_difference": 0.0533, "mean_absolute_difference_as_percent_of_the_mean_size": 4.3, "mean_absolute_difference_in_changes_between_members_as_percent_of_their_mean_size": 7.6}, "RPBE against r²SCAN+rVV10": {"on_each_member's_sign": {"agree": 2, "disagree": 1}, "on_each_pair's_order": {"agree": 3, "disagree": 0}, "mean_difference": 1.35, "mean_absolute_difference_as_percent_of_the_mean_size": 45.9, "mean_absolute_difference_in_changes_between_members_as_percent_of_their_mean_size": 8.2}}}]}